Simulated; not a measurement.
{"title": "Ordered monolayers of R–PO(OH)₂ (R = biphenyl-4-yl) on bare GaN(10-10)", "method": "Plane-wave PAW DFT in VASP 6.6.1, at 0 K with no vibrations. rev-vdW-DF2 relaxed the structures, and r²SCAN+rVV10, optB88-vdW and BEEF-vdW are single points on those. The three vdW-DFs use VASP's recommended PAW datasets at 500 eV, and r²SCAN+rVV10 harder ones at 600 eV. The single points have real-space projectors, a dipole correction and on a metal a finer mesh of k-points than the relaxations. Smearing is Gaussian, of 0.15 eV on a metal and otherwise 0.03, and energies are extrapolated to none. At each density, rigid molecules with extended chains were packed from random starts, the learned potential PET-MAD-S with D3 relaxed and varied the best of those, and DFT relaxed the lowest few. The free molecule is the lowest of up to four conformers, with its chain extended. A second search on the potential began from the lowest arrangements of the heads and their protons that it had found with ethyl tails.", "known_errors": "This kind of calculation missed our marks against measured monolayers, each of which was compared at its measured density, or else at the one with the lowest energy per molecule. For 33 layers the change of work function was off by 0.5 to 0.6 eV (69 to 87%, by the functional), mostly too negative, which is about as poor as guessing one value. Only 8 of those were measured from a clean face, and there rev-vdW-DF2 was off by 0.4 eV (56%). The tilts of 22 were off by 23° (109%), mostly too large. The thicknesses of 13 were off by 18%, and the densities of 18 by 19%, both mostly too small. The energies are unchecked. A second, harder search of 55 random layers found a packing over 0.1 eV lower for 3 of them, by up to 0.3 eV (16%). It moved their changes of work function, which depend strongly on the packing, by about 0.14 eV (12%) on average, and by up to 1.6 eV. Finer k-points moved 16 layers' energies by at most 0.02 eV (0.3% on average). The layer is a perfect crystal with at most three molecules in its cell, on a flat face. So small a cell can space the heads unevenly, which overstates a layer's crowding. A real layer has disordered chains, domains and pinholes, and may rebuild the face, as thiolates do on Cu, Ag and Au by binding adatoms. The search started from the stated form of the head, with acidic protons free to move, so another form may be lower. No barrier to forming the layer, or to its falling apart, was calculated. The energies leave out the entropy that a gas loses on binding, and any solvent, so they don't by themselves say which density forms. ", "face": {"name": "bare GaN(10-10)", "made": "The slab was cut from the bulk crystal, with 4 bilayers and a bare, relaxed back. The lowest 2 are held. It keeps the lattice constants of r²SCAN+rVV10, and was relaxed again in each layer's own cell."}, "molecule": {"formula": "C₁₂H₁₁O₃P", "smiles": "OP(=O)(O)c1ccc(cc1)c1ccccc1", "R": "biphenyl-4-yl"}, "equation": "R–PO(OH)₂ → RPO₃H* + H*", "notation": "* marks what is on the face, and a negative energy is downhill from the clean face and the gas. The H* is on one of the face's anions. A tilt is from the face's normal, and the thickness runs from the clean face's highest atom to each molecule's highest, both other than H, and is averaged over the cell's molecules. The change of work function is that of the vacuum level over the face, against that under the slab. It leaves out band bending.", "layers": [{"molecules_per_nm²": 4.06, "area_per_molecule_Å²": 24.7, "molecules_in_the_cell": 2, "k_points": "2×3", "energy_of_the_equation_per_molecule_eV": {"rev-vdW-DF2": -4.92, "r²SCAN+rVV10": -5.32, "optB88-vdW": -5.37, "BEEF-vdW": -4.44}, "energy_per_area_in_rev-vdW-DF2_eV_per_nm²": -20.0, "change_of_work_function_eV": {"rev-vdW-DF2": 0.1, "r²SCAN+rVV10": 0.21, "optB88-vdW": 0.12, "BEEF-vdW": 0.29}, "tilt_of_each_tail_degrees": [29, 27], "thickness_Å": 10.6, "each_molecule's_bonds_to_the_face_Å": ["O–Ga 1.83", "O–Ga 1.85, O–Ga 1.88"], "packings_relaxed_with_the_potential": 480, "DFT's_other_packings_above_it_eV_per_molecule": [0.15, 0.18], "notes_on_the_results": {"doubts": ["Protons moved as it relaxed. In each cell the molecules have given 3 to the face, where by the equation they give 2. The values are of the relaxed structure."]}}, {"molecules_per_nm²": 3.04, "area_per_molecule_Å²": 32.9, "molecules_in_the_cell": 1, "k_points": "3×3", "energy_of_the_equation_per_molecule_eV": {"rev-vdW-DF2": -5.7, "r²SCAN+rVV10": -6.14, "optB88-vdW": -6.11, "BEEF-vdW": -5.35}, "energy_per_area_in_rev-vdW-DF2_eV_per_nm²": -17.3, "change_of_work_function_eV": {"rev-vdW-DF2": 0.75, "r²SCAN+rVV10": 0.89, "optB88-vdW": 0.77, "BEEF-vdW": 0.93}, "tilt_of_each_tail_degrees": [44], "thickness_Å": 9.0, "each_molecule's_bonds_to_the_face_Å": ["O–Ga 1.84, O–Ga 1.84"], "packings_relaxed_with_the_potential": 236, "DFT's_other_packings_above_it_eV_per_molecule": [0.0, 0.12], "notes_on_the_results": {"doubts": ["Protons moved as it relaxed. In each cell the molecules have given 2 to the face, where by the equation they give 1. The values are of the relaxed structure."]}}, {"molecules_per_nm²": 2.43, "area_per_molecule_Å²": 41.1, "molecules_in_the_cell": 2, "k_points": "1×3", "energy_of_the_equation_per_molecule_eV": {"rev-vdW-DF2": -5.52, "r²SCAN+rVV10": -5.96, "optB88-vdW": -5.94, "BEEF-vdW": -5.17}, "energy_per_area_in_rev-vdW-DF2_eV_per_nm²": -13.4, "change_of_work_function_eV": {"rev-vdW-DF2": 1.1, "r²SCAN+rVV10": 1.23, "optB88-vdW": 1.12, "BEEF-vdW": 1.25}, "tilt_of_each_tail_degrees": [65, 51], "thickness_Å": 7.7, "each_molecule's_bonds_to_the_face_Å": ["O–Ga 1.84, O–Ga 1.84", "O–Ga 1.86, O–Ga 1.86"], "packings_relaxed_with_the_potential": 479, "DFT's_other_packings_above_it_eV_per_molecule": [0.02, 0.09], "notes_on_the_results": {"doubts": ["Protons moved as it relaxed. In each cell the molecules have given 4 to the face, where by the equation they give 2. The values are of the relaxed structure."]}}], "between_the_densities": {"molecules_per_nm²_with_the_lowest_energy_per_molecule": {"rev-vdW-DF2": 3.04, "r²SCAN+rVV10": 3.04, "optB88-vdW": 3.04, "BEEF-vdW": 3.04}, "one_density_is_within_0.05_eV_of_the_lowest_in_every_method": true, "energy_of_each_added_molecule_eV": {"from 2.43 to 3.04 per nm²": {"rev-vdW-DF2": -6.4, "r²SCAN+rVV10": -6.9, "optB88-vdW": -6.8, "BEEF-vdW": -6.1}, "from 3.04 to 4.06 per nm²": {"rev-vdW-DF2": -2.6, "r²SCAN+rVV10": -2.8, "optB88-vdW": -3.1, "BEEF-vdW": -1.7}}, "note": "An added molecule's energy is a small difference between two layers, which magnifies their errors several times."}, "structure_of_one_layer": {"molecules_per_nm²": 4.06, "cell_Å": [[-8.053, 1.516, 0.0], [-0.323, -6.063, 0.0], [0.0, 0.0, 42.0]], "atoms_Å": ["Ga -1.47 -0.62 1.25 held", "N -2.65 -5.10 1.00 held", "Ga -1.55 -3.80 1.80 held", "N -2.48 -2.09 1.88 held", "Ga -0.33 -6.04 3.78 held", "N -1.26 -4.34 3.73 held", "Ga -8.21 -1.52 4.62 held", "N -1.09 -1.32 4.65 held", "Ga -6.98 -3.78 6.51", "N -7.91 -2.07 6.49", "Ga -1.56 -3.78 7.41", "N -2.50 -2.06 7.45", "Ga -8.06 1.53 9.26", "N -1.25 -4.34 9.24", "Ga -0.17 -3.03 10.19", "N -3.88 -2.86 10.16", "Ga -7.06 -3.65 1.25 held", "N -7.91 -2.07 1.00 held", "Ga -6.81 -0.77 1.80 held", "N -7.74 0.94 1.88 held", "Ga -5.59 -3.01 3.78 held", "N -6.52 -1.31 3.73 held", "Ga -5.42 -0.00 4.62 held", "N -6.68 -4.35 4.65 held", "Ga -4.19 -2.27 6.51", "N -5.12 -0.55 6.50", "Ga -6.82 -0.76 7.43", "N -7.75 0.96 7.42", "Ga -5.59 -3.01 9.29", "N -6.52 -1.31 9.30", "Ga -5.44 0.02 10.20", "N -1.07 -1.32 10.15", "Ga -4.27 -2.13 1.25 held", "N -5.12 -0.56 1.00 held", "Ga -4.02 0.75 1.80 held", "N -5.27 -3.61 1.88 held", "Ga -2.80 -1.50 3.78 held", "N -3.73 0.21 3.73 held", "Ga -2.95 -4.55 4.62 held", "N -3.88 -2.83 4.65 held", "Ga -1.41 -0.75 6.51", "N -2.66 -5.10 6.49", "Ga -4.35 -5.30 7.44", "N -5.29 -3.58 7.44", "Ga -2.80 -1.50 9.32", "N -3.72 0.20 9.31", "Ga -2.92 -4.54 10.19", "N -6.68 -4.35 10.14", "O -5.31 -0.21 12.02", "P -4.72 -1.25 13.02", "O -5.06 -2.69 12.76", "O -3.12 -1.11 12.89", "C -5.22 -0.61 14.62", "C -5.12 -1.39 15.78", "C -5.54 -0.88 17.01", "C -6.07 0.43 17.12", "C -6.14 1.20 15.94", "C -5.72 0.70 14.71", "C -6.55 0.97 18.42", "C -7.19 2.23 18.50", "C -7.64 2.74 19.72", "C -7.47 2.00 20.90", "C -6.85 0.75 20.84", "C -6.40 0.24 19.62", "H -2.83 -0.17 12.67", "H -4.73 -2.41 15.73", "H -5.45 -1.52 17.89", "H -6.53 2.22 15.97", "H -5.79 1.33 13.83", "H -7.35 2.83 17.61", "H -8.13 3.71 19.75", "H -7.83 2.40 21.85", "H -6.72 0.16 21.75", "H -5.90 -0.73 19.61", "O -0.24 -3.53 11.98", "P -1.00 -4.71 12.65", "O -2.47 -4.83 11.99", "O -0.32 -6.04 12.52", "C -1.33 -4.19 14.33", "C -0.96 -2.92 14.79", "C -1.34 -2.51 16.07", "C -2.12 -3.33 16.91", "C -2.45 -4.62 16.44", "C -2.06 -5.04 15.17", "C -2.61 -2.85 18.22", "C -2.09 -1.69 18.82", "C -2.59 -1.22 20.04", "C -3.61 -1.91 20.70", "C -4.13 -3.07 20.12", "C -3.64 -3.53 18.90", "H -1.43 -7.09 11.15", "H -0.40 -2.24 14.15", "H -1.05 -1.51 16.40", "H -3.02 -5.31 17.06", "H -2.34 -6.04 14.83", "H -1.27 -1.14 18.35", "H -2.17 -0.31 20.47", "H -3.99 -1.54 21.65", "H -4.94 -3.62 20.62", "H -4.10 -4.42 18.46", "H -6.88 -4.13 11.14", "H -4.11 -2.70 11.17"]}, "run_times": ["rev-vdW-DF2 relaxation of a molecule in VASP, with the learned potential PET-MAD-S choosing the steps, 3 runs (27 atoms): 525 to 1,001 s each on 32 vCPUs (AMD EPYC).", "single points of a molecule in VASP, in rev-vdW-DF2, optB88-vdW, BEEF-vdW (27 atoms): 571 s on 32 vCPUs (AMD EPYC).", "single points of a molecule in VASP, in r²SCAN+rVV10 (27 atoms): 366 s on 32 vCPUs (AMD EPYC).", "search over packings with the learned potential PET-MAD-S and D3, 20 runs (74 to 134 atoms): 569 to 2,334 s each on 32 vCPUs (AMD EPYC, Intel Xeon).", "rev-vdW-DF2 relaxation in VASP, with the learned potential PET-MAD-S choosing the steps, 11 runs (59 to 134 atoms): 417 to 1,918 s each on 32 vCPUs (AMD EPYC, Intel Xeon).", "rev-vdW-DF2 relaxation in VASP, with the learned potential PET-MAD-S choosing the steps, 6 runs (32 to 48 atoms): 454 to 830 s each on 16 vCPUs (AMD EPYC, Intel Xeon).", "single points in VASP, in rev-vdW-DF2, optB88-vdW, BEEF-vdW, 4 runs (59 to 134 atoms): 487 to 3,232 s each on 32 vCPUs (AMD EPYC, Intel Xeon).", "single points in VASP, in r²SCAN+rVV10, 6 runs (32 to 134 atoms): 964 to 7,259 s each on 32 vCPUs (AMD EPYC, Intel Xeon).", "single points in VASP, in rev-vdW-DF2, with spin, 3 runs (59 to 134 atoms): 420 to 1,526 s each on 32 vCPUs (AMD EPYC).", "single points in VASP, in rev-vdW-DF2, optB88-vdW, BEEF-vdW, 2 runs (32 to 48 atoms): 1,254 to 1,532 s each on 16 vCPUs (AMD EPYC).", "search over packings with the learned potential PET-MAD-S and D3, 10 runs (45 to 59 atoms): 197 to 515 s each on 16 vCPUs (AMD EPYC, Intel Xeon)."]}